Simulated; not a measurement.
{"series": "Adsorption of C2H6 on hydroxylated (0001) faces of semiconductors", "what_changes": "the compound", "about": "These values are gathered from the members' own records, and the series may have further members that aren't given here. A pair of members is compared in the methods that have both. The methods disagree on it if two put it in opposite orders, each by more than any stated margin, and it's otherwise too close to tell if one is within that margin. Signs are counted likewise. A percentage is null where the mean size is within the margin. Agreement between methods doesn't show that they're right.", "quantities": [{"quantity": "adsorption energy, in eV", "methods_and_checks": ["Plane-wave PAW DFT, with one adsorbate in a periodic slab's cell. A learned potential proposed the poses, r²SCAN+rVV10 relaxed the best, and the other functionals took its lowest structure, which they relaxed again on metals and left as it was elsewhere, so another form may be lower in them. Each value is for the lowest structure found in which the adsorbate stays whole, counted from the clean slab and the free adsorbate, and is negative for binding. A member that reacted in every start, or in effect in its lowest structure, is missing. Reactions weren't searched for and no barrier was calculated, so a member with no remark on a lower product may be only metastable too. Members can also differ in their cell, as each one's coverage shows, and unlike surfaces in their slab's thickness and in how fully they're ended."], "members": [{"member": "4H-SiC(0001), with one OH on each top Si atom", "note": "1.0 per nm²; no bond to the surface; its class is unchecked against measurements", "r²SCAN+rVV10": -0.21, "rev-vdW-DF2": -0.18, "RPBE-D3": -0.21, "HSE06-D3": -0.21, "ωB97M-V": -0.22}, {"member": "GaN(0001), with OH on three in four of the top Ga atoms and H₂O on the rest", "note": "1.0 per nm²; no bond to the surface; counted from a metastable form of the clean slab; its class is unchecked against measurements", "r²SCAN+rVV10": -0.23, "rev-vdW-DF2": -0.19, "RPBE-D3": -0.22, "HSE06-D3": -0.23, "ωB97M-V": -0.23}, {"member": "hydroxylated wurtzite ZnO(0001), with 5.6 bridging OH per nm²", "note": "0.9 per nm²; no bond to the surface; its class is unchecked against measurements", "r²SCAN+rVV10": -0.35, "rev-vdW-DF2": -0.24, "RPBE-D3": -0.39, "HSE06-D3": -0.33, "ωB97M-V": -0.35}], "agreement": {"margin": 0.05, "all methods": {"on_each_member's_sign": {"agree": 3, "disagree": 0}, "on_each_pair's_order": {"agree": 1, "disagree": 0, "too_close_to_tell": 2}}, "rev-vdW-DF2 against r²SCAN+rVV10": {"on_each_member's_sign": {"agree": 3, "disagree": 0}, "on_each_pair's_order": {"agree": 1, "disagree": 0, "too_close_to_tell": 2}, "mean_difference": 0.06, "mean_absolute_difference_as_percent_of_the_mean_size": 22.8, "mean_absolute_difference_in_changes_between_members_as_percent_of_their_mean_size": 57.1}, "RPBE-D3 against r²SCAN+rVV10": {"on_each_member's_sign": {"agree": 3, "disagree": 0}, "on_each_pair's_order": {"agree": 2, "disagree": 0, "too_close_to_tell": 1}, "mean_difference": -0.01, "mean_absolute_difference_as_percent_of_the_mean_size": 6.3, "mean_absolute_difference_in_changes_between_members_as_percent_of_their_mean_size": 35.7}, "HSE06-D3 against r²SCAN+rVV10": {"on_each_member's_sign": {"agree": 3, "disagree": 0}, "on_each_pair's_order": {"agree": 2, "disagree": 0, "too_close_to_tell": 1}, "mean_difference": 0.00667, "mean_absolute_difference_as_percent_of_the_mean_size": 2.5, "mean_absolute_difference_in_changes_between_members_as_percent_of_their_mean_size": 14.3}, "ωB97M-V against r²SCAN+rVV10": {"on_each_member's_sign": {"agree": 3, "disagree": 0}, "on_each_pair's_order": {"agree": 2, "disagree": 0, "too_close_to_tell": 1}, "mean_difference": -0.00333, "mean_absolute_difference_as_percent_of_the_mean_size": 1.3, "mean_absolute_difference_in_changes_between_members_as_percent_of_their_mean_size": 7.1}}}]}